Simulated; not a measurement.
{"material": "P-31m CaSb₂O₆(10-12) on Ia-3 Lu₂O₃(100)", "family": "junctions of semiconductors and insulators", "design": {"substrate": "Lu2O3", "film": "CaSb2O6", "fit": 1}, "method": "One abrupt interface between two stoichiometric slabs in vacuum, at 0 K, with the film strained to the substrate. Indices are on the axes of each space group's standard setting. Each crystal was relaxed beforehand in r²SCAN+rVV10 in VASP. The learned potential PET-MAD ranked its faces and endings, and with D3 chose the arrangement, and but for magnetic metals and some other magnets set the film's thinning and inner displacements and each slab's far face, which DFT holds as they are. r²SCAN+rVV10 in our DFT code (PAW, 480 eV, dipole correction) relaxed up to 6 Å on each side of the interface, and the same atoms of each slab alone, for up to three pairs of endings. The values are those of the pair with the highest work of separation less the cost of its two cuts, which is the potential's less what the bare slabs gain in DFT. Band edges are those of the unstrained bulk crystals in HSE06, plus any spin–orbit shift from r²SCAN in VASP, lined up by the atoms' potentials in each slab's middle, and followed to the interface along any field there.", "check_against_measurements": {"summary": "The valence offsets were compared with published measurements on 103 pairs, whatever face was measured, and the conduction offsets on 40, many of them derived from measured gaps. They were 0.91 and 0.93 eV off (root mean square). Half of the valence offsets were within 0.38 eV, but 19 missed by over 1 eV, and the worst by 3.9 eV. Sorted afterwards, those with a face that is said to be made neutral by a partly filled plane, or with a warning of a field, did no better than predicting no change, and those with a gap of over 6 eV were about 1.2 eV off. The work and the dipole are unchecked. About a fifth of the library was added after this comparison: most of its magnets, ordered alloys and semimetals, every crystal of over 24 atoms, and those with Pr, Nd or a noble gas.", "properties": {"valence offset": {"bar": "missed, with a mean error in a change of 0.92 eV, against a bar of 0.35 and 1.76 for predicting no change", "least_change_taken_as_resolved": "0.95 eV"}, "conduction offset": {"bar": "missed, with a mean error in a change of 0.70 eV, against a bar of 0.35 and 1.42 for predicting no change", "least_change_taken_as_resolved": "0.95 eV"}}}, "warnings": ["The 4f electrons of Lu are held in the core, as for a trivalent atom, by pslibrary's PAW files with an added f projector that was set by agreement with VASP.", "Only those faces of Lu₂O₃ that have small cells were tried, so it may have one of lower energy.", "Nothing tests how far the two crystals would react in time, or whether this interface could be grown. Other faces, endings or oxygen contents can give very different values."], "caution": "Some of these results are doubtful; see the notes after them.", "substrate": {"formula": "Lu2O3", "space_group": "Ia-3", "face": "(100)", "cells_in_the_ending": 1, "outer_planes_before_relaxing": "O, Lu₂ at 1.2 Å, Lu₂ at 1.6 Å, O₇ at 2.4 Å (the cut goes through a plane of O₈, and leaves it partly filled, with O)", "on_the_relaxed_bare_face": "each element's outermost atom lies at a depth of 0.0 Å for O and 1.2 Å for Lu", "hse06_gap_eV": 5.72, "r2scan_rvv10_gap_without_spin_orbit_coupling_eV": 4.64, "spin_orbit_coupling_included": true, "bare_ionisation_energy_eV": 5.88, "bare_electron_affinity_eV": 0.16}, "film": {"formula": "CaSb2O6", "space_group": "P-31m", "face": "(10-12)", "cells_in_the_ending": 1, "outer_planes_before_relaxing": "SbO, O₂ at 0.7 Å, CaO at 1.0 Å, O at 1.4 Å (the cut goes through a plane of SbO₂, and leaves it partly filled, with SbO)", "on_the_relaxed_bare_face": "each element's outermost atom lies at a depth of 0.0 Å for O, 0.8 Å for Sb and 1.2 Å for Ca", "note": "The lattice lengths are the unstrained crystal's, and the bare levels the strained film's.", "hse06_gap_eV": 4.8, "r2scan_rvv10_gap_without_spin_orbit_coupling_eV": 3.64, "spin_orbit_coupling_included": true, "bare_ionisation_energy_eV": 8.86, "bare_electron_affinity_eV": 4.06}, "fit": "2 cells of CaSb₂O₆(10-12) on 1 of Lu₂O₃(100), with [1-210] along [001], in 104.8 Å² and 322 atoms; the film is strained by −1.3% and −2.5% in the plane and +2.3% along its normal", "values": {"valence_offset_eV": -0.99, "conduction_offset_eV": -1.91, "work_of_separation_J_per_m2": 2.2, "shortest_distance_across_A": 1.97, "interface_dipole_eV": 1.99, "alignment": "staggered (type II), with the lower conduction edge in CaSb₂O₆ and the higher valence edge in Lu₂O₃"}, "standard_errors": {}, "definitions": {"valence_offset_eV": "The film's valence edge less the substrate's.", "conduction_offset_eV": "The film's conduction edge less the substrate's.", "work_of_separation_J_per_m2": "The energy to part the interface into two relaxed slabs, with the film still strained.", "shortest_distance_across_A": "The shortest distance between an atom of the substrate and one of the film.", "interface_dipole_eV": "How far joining raises the film's levels against the substrate's, from where a common vacuum level puts them."}, "search": ["the learned potential PET-MAD, with D3's dispersion, relaxed 96 placings of 2 pairs of endings, and has a work of separation of 2.23 J/m² for this one", "Lu₂O₃ ends, before relaxing and in one cell of its face, in O, Lu₂ at 1.2 Å, Lu₂ at 1.6 Å, O₇ at 2.4 Å (the cut goes through a plane of O₈, and leaves it partly filled, with O)", "CaSb₂O₆ ends, before relaxing and in one cell of its face, in SbO, O₂ at 0.7 Å, CaO at 1.0 Å, O at 1.4 Å (the cut goes through a plane of SbO₂, and leaves it partly filled, with SbO)"], "other_endings": ["in the same DFT with Lu₂O₃ ending in O₂, Lu₂ at 1.2 Å, Lu₂ at 1.6 Å, O₆ at 2.4 Å (the cut goes through a plane of O₈, and leaves it partly filled, with O₂), which ranks 0.92 J/m² behind: valence offset −0.52 eV, conduction offset −1.43 eV, dipole +0.54 eV and work of separation 1.22 J/m², with a bare ionisation energy of 7.80 eV for Lu₂O₃ and Sb–O nearest across (its joined cell's furthest atom, of Sb, moved 1.21 Å; less sure, for states deep in a bare slab's gap and a rearranged joined cell)"], "bonding": "shortest distance across 1.97 Å (Sb–O, the film's atom first); contacts within 1.17 times their covalent radii and 0.7 Å of both atoms' shortest: Sb–O 3.8 per nm² at 1.97–2.06 Å, Ca–O 1.9 per nm² at 2.08–2.60 Å, O–Lu 9.5 per nm² at 2.17–2.53 Å", "structure": {"cell_A": [[10.239, 0.0, 0.0], [0.0, 10.239, 0.0], [0.0, 0.0, 56.0]], "symbols": "O Lu Lu Lu Lu O O O O O O O O O O O Lu Lu Lu Lu Lu Lu Lu Lu O O O O O O O O O O O O Lu Lu Lu Lu Lu Lu Lu Lu O O O O O O O O O O O O Lu Lu Lu Lu Lu Lu Lu Lu O O O O O O O O O O O O Lu Lu Lu Lu Lu Lu Lu Lu O O O O O O O O O O O O Lu Lu Lu Lu Lu Lu Lu Lu O O O O O O O O O O O O Lu Lu Lu Lu Lu Lu Lu Lu O O O O O O O O O O O O Lu Lu Lu Lu Lu Lu Lu Lu O O O O O O O O O O O Lu Lu Lu Lu O O Sb O O Ca O O Sb O O Sb O O Ca O O Sb O O Sb O O Ca O O Sb O O Sb O O Ca O O Sb O O Sb O O Ca O O Sb O O Sb O O Ca O O Sb O O Sb O O Ca O O Sb O O Sb O O Ca O O Sb O O Sb O O Ca O O Sb O O Sb O O Ca O O Sb O O Sb O O Ca O O Sb O O Sb O O Ca O O Sb O O Sb O O Ca O O Sb O O Sb O O Ca O O Sb O O Sb O O Ca O O Sb O O Sb O O Ca O O Sb O O Sb O O Ca O O Sb O O Sb O O Ca O O Sb O", "substrate_atoms": 160, "positions_from_the_learned_potential_A": [[8.64, 6.4, 7.01], [4.77, 7.44, 8.22], [9.75, 7.62, 8.22], [2.53, 0.13, 8.56], [7.92, 5.1, 8.47], [1.36, 8.55, 8.95], [9.25, 3.62, 9.23], [6.37, 6.76, 9.17], [3.85, 1.58, 9.19], [3.63, 6.19, 9.28], [8.79, 9.01, 9.3], [6.96, 0.85, 9.44], [6.46, 4.0, 9.66], [1.24, 1.13, 9.75], [9.1, 6.34, 9.79], [4.07, 9.03, 9.31], [7.63, 7.8, 10.66], [7.76, 2.46, 10.4], [2.67, 2.43, 10.71], [2.55, 7.62, 10.62], [5.29, 0.43, 10.44], [10.12, 4.73, 10.77], [10.18, 9.93, 10.62], [5.22, 5.33, 10.63], [9.19, 1.22, 11.71], [4.03, 3.87, 11.68], [6.14, 9.03, 11.67], [1.13, 6.34, 11.62], [3.58, 1.1, 12.01], [1.57, 9.1, 11.93], [6.69, 6.24, 11.99], [8.69, 4.01, 12.05], [3.88, 6.68, 12.09], [6.37, 1.62, 12.08], [8.98, 8.69, 12.14], [1.26, 3.55, 12.0], [2.58, 5.12, 12.88], [7.64, 0.05, 12.87], [9.9, 2.55, 13.23], [0.33, 7.69, 13.22], [5.44, 7.68, 13.21], [4.82, 2.54, 13.22], [7.67, 5.12, 13.57], [2.56, 10.23, 13.55], [6.35, 3.56, 14.36], [3.89, 8.68, 14.36], [1.23, 1.56, 14.36], [9.01, 6.68, 14.36], [6.68, 9.13, 14.48], [8.68, 1.11, 14.48], [3.56, 4.01, 14.48], [1.56, 6.23, 14.48], [1.11, 9.01, 14.81], [6.23, 6.35, 14.81], [4.01, 1.23, 14.81], [9.13, 3.89, 14.81], [2.56, 2.56, 15.81], [2.56, 7.68, 15.81], [7.68, 7.68, 15.81], [7.68, 2.56, 15.81], [0.0, 5.46, 15.81], [5.12, 9.9, 15.81], [5.12, 4.78, 15.81], [0.0, 0.34, 15.81], [4.01, 6.35, 16.8], [9.13, 9.01, 16.8], [1.11, 3.89, 16.8], [6.23, 1.23, 16.8], [8.68, 6.23, 17.14], [6.68, 4.01, 17.14], [1.56, 1.11, 17.14], [3.56, 9.13, 17.14], [9.01, 1.56, 17.26], [1.23, 6.68, 17.26], [3.89, 3.56, 17.26], [6.35, 8.68, 17.26], [7.68, 0.0, 18.03], [2.56, 5.12, 18.03], [4.78, 7.68, 18.37], [5.46, 2.56, 18.37], [0.34, 2.56, 18.37], [9.9, 7.68, 18.37], [2.56, 0.0, 18.71], [7.68, 5.12, 18.71], [1.23, 8.68, 19.48], [9.01, 3.56, 19.48], [6.35, 6.68, 19.48], [3.89, 1.56, 19.48], [1.56, 4.01, 19.6], [3.56, 6.23, 19.6], [8.68, 9.13, 19.6], [6.68, 1.11, 19.6], [6.23, 3.89, 19.93], [1.11, 1.23, 19.93], [9.13, 6.35, 19.93], [4.01, 9.01, 19.93], [7.68, 7.68, 20.93], [7.68, 2.56, 20.93], [2.56, 2.56, 20.93], [2.56, 7.68, 20.93], [5.12, 0.34, 20.93], [0.0, 4.78, 20.93], [0.0, 9.9, 20.93], [5.12, 5.46, 20.93], [9.13, 1.23, 21.92], [4.01, 3.89, 21.92], [6.23, 9.01, 21.92], [1.11, 6.35, 21.92], [3.56, 1.11, 22.26], [1.56, 9.13, 22.26], [6.68, 6.23, 22.26], [8.68, 4.01, 22.26], [3.89, 6.68, 22.38], [6.35, 1.56, 22.38], [9.01, 8.68, 22.38], [1.23, 3.56, 22.38], [2.55, 5.13, 23.2], [7.68, 10.24, 23.2], [9.87, 2.59, 23.53], [0.31, 7.67, 23.51], [5.48, 7.64, 23.52], [4.82, 2.55, 23.5], [7.67, 5.11, 23.86], [2.57, 10.22, 23.81], [6.37, 3.53, 24.66], [3.92, 8.68, 24.61], [1.22, 1.52, 24.46], [8.97, 6.7, 24.7], [6.75, 9.04, 24.81], [8.64, 1.16, 24.75], [3.64, 3.98, 24.65], [1.46, 6.24, 24.73], [1.08, 9.01, 25.01], [6.22, 6.28, 25.14], [4.11, 1.17, 25.06], [9.08, 3.97, 25.14], [2.56, 2.56, 25.89], [2.58, 7.74, 26.09], [7.64, 7.53, 26.21], [7.67, 2.63, 26.19], [0.0, 5.54, 26.17], [5.13, 9.79, 26.09], [5.06, 4.71, 26.14], [0.04, 0.34, 26.04], [3.58, 6.04, 26.59], [9.1, 8.98, 27.15], [1.18, 3.93, 26.69], [6.32, 1.1, 27.02], [6.38, 3.82, 27.76], [1.65, 1.15, 27.13], [3.79, 8.83, 27.62], [9.07, 1.62, 27.44], [1.15, 7.05, 27.52], [3.69, 3.44, 27.62], [6.33, 8.45, 27.58], [7.68, 10.2, 28.32], [2.49, 5.22, 28.29], [5.1, 2.17, 28.45], [0.55, 2.48, 28.33], [0.77, 4.39, 29.15], [4.23, 10.06, 48.99], [4.41, 1.61, 48.23], [0.06, 3.16, 48.9], [1.23, 8.2, 48.19], [9.88, 5.07, 47.77], [2.77, 2.1, 47.54], [3.82, 7.23, 47.63], [9.89, 9.0, 47.37], [0.27, 0.63, 46.85], [1.57, 5.71, 46.73], [2.19, 7.62, 46.57], [3.14, 9.34, 46.29], [3.86, 4.35, 45.81], [2.16, 1.13, 45.62], [0.55, 8.29, 45.67], [1.25, 3.3, 45.24], [2.2, 5.02, 44.96], [2.88, 6.87, 44.83], [4.07, 1.84, 44.39], [4.76, 3.68, 44.17], [0.57, 5.43, 43.92], [1.26, 0.36, 43.58], [9.89, 7.53, 43.52], [3.12, 4.35, 43.3], [3.82, 9.58, 42.99], [9.88, 1.07, 42.7], [0.33, 2.91, 42.49], [1.5, 8.13, 42.16], [2.19, 9.98, 41.95], [3.13, 1.46, 41.66], [3.83, 6.7, 41.35], [2.2, 3.55, 41.21], [0.56, 0.41, 41.06], [1.26, 5.64, 40.75], [2.2, 7.37, 40.47], [2.89, 9.22, 40.25], [4.06, 4.2, 39.92], [4.75, 6.04, 39.71], [0.57, 7.77, 39.42], [1.27, 2.76, 39.11], [9.88, 9.86, 38.97], [3.12, 6.71, 38.83], [3.82, 1.71, 38.52], [9.88, 3.43, 38.23], [0.33, 5.28, 38.01], [1.5, 0.26, 37.69], [2.19, 2.11, 37.47], [3.13, 3.83, 37.18], [3.83, 9.06, 36.87], [2.2, 5.92, 36.73], [0.56, 2.78, 36.59], [1.26, 8.01, 36.28], [2.2, 9.74, 35.99], [2.89, 1.34, 35.77], [4.06, 6.56, 35.45], [4.75, 8.41, 35.23], [0.57, 10.14, 34.94], [1.36, 5.06, 34.65], [9.89, 1.94, 34.54], [3.11, 9.05, 34.35], [3.9, 4.03, 34.03], [9.96, 5.77, 33.82], [0.34, 7.63, 33.54], [1.5, 2.54, 33.21], [2.26, 4.38, 32.99], [3.17, 6.11, 32.68], [3.78, 1.04, 32.52], [2.11, 8.02, 31.99], [0.63, 5.13, 32.2], [1.3, 10.18, 31.79], [2.2, 1.76, 31.53], [2.89, 3.6, 31.3], [4.02, 8.8, 30.76], [4.75, 0.36, 30.97], [0.57, 1.96, 30.45], [0.63, 7.23, 30.25], [5.91, 5.13, 29.9], [3.31, 1.25, 29.93], [4.1, 6.34, 29.24], [10.07, 7.96, 28.68], [0.48, 9.83, 29.03], [9.34, 10.06, 48.99], [9.53, 1.61, 48.23], [5.18, 3.16, 48.9], [6.35, 8.2, 48.19], [4.76, 5.07, 47.77], [7.89, 2.1, 47.54], [8.94, 7.23, 47.63], [4.78, 9.0, 47.37], [5.39, 0.63, 46.85], [6.69, 5.71, 46.73], [7.31, 7.62, 46.57], [8.26, 9.34, 46.29], [8.98, 4.35, 45.81], [7.28, 1.13, 45.62], [5.67, 8.29, 45.67], [6.37, 3.3, 45.24], [7.32, 5.02, 44.96], [8.0, 6.87, 44.83], [9.19, 1.84, 44.39], [9.88, 3.68, 44.17], [5.69, 5.43, 43.92], [6.38, 0.36, 43.58], [4.77, 7.53, 43.52], [8.24, 4.35, 43.3], [8.94, 9.58, 42.99], [4.76, 1.07, 42.7], [5.45, 2.91, 42.49], [6.62, 8.13, 42.16], [7.31, 9.98, 41.95], [8.25, 1.46, 41.66], [8.95, 6.7, 41.35], [7.32, 3.55, 41.21], [5.68, 0.41, 41.06], [6.38, 5.64, 40.75], [7.32, 7.37, 40.47], [8.01, 9.22, 40.25], [9.18, 4.2, 39.92], [9.87, 6.04, 39.71], [5.69, 7.77, 39.42], [6.39, 2.76, 39.11], [4.76, 9.86, 38.97], [8.24, 6.71, 38.83], [8.94, 1.71, 38.52], [4.76, 3.43, 38.23], [5.45, 5.28, 38.01], [6.62, 0.26, 37.69], [7.31, 2.11, 37.47], [8.25, 3.83, 37.18], [8.95, 9.06, 36.87], [7.32, 5.92, 36.73], [5.68, 2.78, 36.59], [6.38, 8.01, 36.28], [7.32, 9.74, 35.99], [8.01, 1.34, 35.77], [9.18, 6.56, 35.45], [9.87, 8.41, 35.23], [5.69, 10.14, 34.94], [6.43, 5.13, 34.66], [4.78, 1.96, 34.57], [8.23, 9.05, 34.34], [9.0, 4.06, 34.07], [4.77, 5.8, 33.78], [5.46, 7.64, 33.53], [6.74, 2.58, 33.26], [7.36, 4.45, 33.07], [8.37, 6.12, 32.62], [9.0, 0.98, 32.36], [7.27, 8.17, 32.13], [5.76, 5.16, 32.17], [6.42, 0.11, 31.93], [7.39, 1.84, 31.56], [7.96, 3.75, 31.27], [8.69, 8.92, 30.25], [9.9, 0.21, 30.73], [5.72, 2.25, 30.56], [6.38, 7.37, 30.12], [9.58, 5.33, 30.38], [8.31, 1.29, 29.92], [8.87, 6.49, 27.99], [4.94, 8.1, 29.05], [5.62, 10.17, 29.26]], "relaxed_positions_A": [[8.64, 6.4, 7.01], [4.77, 7.44, 8.22], [9.75, 7.62, 8.22], [2.53, 0.13, 8.56], [7.92, 5.1, 8.47], [1.36, 8.55, 8.95], [9.25, 3.62, 9.23], [6.37, 6.76, 9.17], [3.85, 1.58, 9.19], [3.63, 6.19, 9.28], [8.79, 9.01, 9.3], [6.96, 0.85, 9.44], [6.46, 4.0, 9.66], [1.24, 1.13, 9.75], [9.1, 6.34, 9.79], [4.07, 9.03, 9.31], [7.63, 7.8, 10.66], [7.76, 2.46, 10.4], [2.67, 2.43, 10.71], [2.55, 7.62, 10.62], [5.29, 0.43, 10.44], [10.12, 4.73, 10.77], [10.18, 9.93, 10.62], [5.22, 5.33, 10.63], [9.19, 1.22, 11.71], [4.03, 3.87, 11.68], [6.14, 9.03, 11.67], [1.13, 6.34, 11.62], [3.58, 1.1, 12.01], [1.57, 9.1, 11.93], [6.69, 6.24, 11.99], [8.69, 4.01, 12.05], [3.88, 6.68, 12.09], [6.37, 1.62, 12.08], [8.98, 8.69, 12.14], [1.26, 3.55, 12.0], [2.58, 5.12, 12.88], [7.64, 0.05, 12.87], [9.9, 2.55, 13.23], [0.33, 7.69, 13.22], [5.44, 7.68, 13.21], [4.82, 2.54, 13.22], [7.67, 5.12, 13.57], [2.56, 10.23, 13.55], [6.35, 3.56, 14.36], [3.89, 8.68, 14.36], [1.23, 1.56, 14.36], [9.01, 6.68, 14.36], [6.68, 9.13, 14.48], [8.68, 1.11, 14.48], [3.56, 4.01, 14.48], [1.56, 6.23, 14.48], [1.11, 9.01, 14.81], [6.23, 6.35, 14.81], [4.01, 1.23, 14.81], [9.13, 3.89, 14.81], [2.56, 2.56, 15.81], [2.56, 7.68, 15.81], [7.68, 7.68, 15.81], [7.68, 2.56, 15.81], [0.0, 5.46, 15.81], [5.12, 9.9, 15.81], [5.12, 4.78, 15.81], [0.0, 0.34, 15.81], [4.01, 6.35, 16.8], [9.13, 9.01, 16.8], [1.11, 3.89, 16.8], [6.23, 1.23, 16.8], [8.68, 6.23, 17.14], [6.68, 4.01, 17.14], [1.56, 1.11, 17.14], [3.56, 9.13, 17.14], [9.01, 1.56, 17.26], [1.23, 6.68, 17.26], [3.89, 3.56, 17.26], [6.35, 8.68, 17.26], [7.68, 0.0, 18.03], [2.56, 5.12, 18.03], [4.78, 7.68, 18.37], [5.46, 2.56, 18.37], [0.34, 2.56, 18.37], [9.9, 7.68, 18.37], [2.56, 0.0, 18.71], [7.68, 5.12, 18.71], [1.23, 8.68, 19.48], [9.01, 3.56, 19.48], [6.35, 6.68, 19.48], [3.89, 1.56, 19.48], [1.56, 4.01, 19.6], [3.56, 6.23, 19.6], [8.68, 9.13, 19.6], [6.68, 1.11, 19.6], [6.23, 3.89, 19.93], [1.11, 1.23, 19.93], [9.13, 6.35, 19.93], [4.01, 9.01, 19.93], [7.68, 7.68, 20.93], [7.68, 2.56, 20.93], [2.56, 2.56, 20.93], [2.56, 7.68, 20.93], [5.12, 0.34, 20.93], [0.0, 4.78, 20.93], [0.0, 9.9, 20.93], [5.12, 5.46, 20.93], [9.13, 1.23, 21.92], [4.01, 3.89, 21.92], [6.23, 9.01, 21.92], [1.11, 6.35, 21.92], [3.56, 1.11, 22.26], [1.56, 9.13, 22.26], [6.68, 6.23, 22.26], [8.68, 4.01, 22.26], [3.89, 6.68, 22.38], [6.35, 1.56, 22.38], [9.01, 8.68, 22.38], [1.23, 3.56, 22.38], [2.55, 5.13, 23.17], [7.69, 10.24, 23.16], [9.87, 2.59, 23.49], [0.33, 7.68, 23.49], [5.48, 7.64, 23.49], [4.8, 2.55, 23.47], [7.67, 5.1, 23.84], [2.57, 10.23, 23.79], [6.36, 3.55, 24.63], [3.92, 8.7, 24.58], [1.22, 1.53, 24.46], [8.98, 6.69, 24.67], [6.74, 9.05, 24.77], [8.64, 1.16, 24.71], [3.63, 3.98, 24.63], [1.48, 6.26, 24.7], [1.1, 9.02, 25.0], [6.24, 6.29, 25.1], [4.07, 1.18, 25.05], [9.08, 3.96, 25.11], [2.55, 2.58, 25.88], [2.6, 7.72, 26.01], [7.64, 7.57, 26.12], [7.67, 2.6, 26.1], [0.0, 5.54, 26.08], [5.13, 9.79, 26.02], [5.06, 4.72, 26.08], [0.04, 0.36, 26.0], [3.63, 6.07, 26.57], [9.08, 9.0, 27.08], [1.2, 3.98, 26.69], [6.31, 1.11, 26.96], [6.4, 3.81, 27.67], [1.57, 1.24, 27.13], [3.79, 8.84, 27.53], [9.03, 1.6, 27.38], [1.17, 7.04, 27.47], [3.72, 3.47, 27.56], [6.34, 8.47, 27.51], [7.68, 10.22, 28.24], [2.51, 5.22, 28.2], [5.14, 2.21, 28.36], [0.47, 2.57, 28.26], [0.83, 4.42, 29.17], [4.23, 10.05, 48.9], [4.41, 1.61, 48.15], [0.06, 3.16, 48.81], [1.24, 8.2, 48.1], [9.88, 5.07, 47.68], [2.78, 2.1, 47.45], [3.83, 7.22, 47.54], [9.9, 8.99, 47.28], [0.28, 0.62, 46.76], [1.57, 5.71, 46.64], [2.19, 7.62, 46.48], [3.14, 9.33, 46.21], [3.86, 4.34, 45.72], [2.16, 1.12, 45.54], [0.55, 8.29, 45.59], [1.26, 3.3, 45.15], [2.21, 5.02, 44.87], [2.89, 6.87, 44.74], [4.07, 1.84, 44.3], [4.77, 3.68, 44.08], [0.58, 5.42, 43.83], [1.27, 0.36, 43.49], [9.9, 7.53, 43.44], [3.12, 4.34, 43.22], [3.83, 9.57, 42.9], [9.88, 1.06, 42.62], [0.33, 2.91, 42.4], [1.51, 8.13, 42.08], [2.2, 9.97, 41.86], [3.13, 1.46, 41.57], [3.84, 6.69, 41.26], [2.2, 3.55, 41.12], [0.56, 0.41, 40.98], [1.27, 5.64, 40.67], [2.2, 7.37, 40.38], [2.89, 9.21, 40.16], [4.07, 4.19, 39.84], [4.76, 6.04, 39.62], [0.57, 7.76, 39.33], [1.28, 2.76, 39.02], [9.88, 9.85, 38.88], [3.12, 6.71, 38.74], [3.83, 1.7, 38.43], [9.88, 3.43, 38.14], [0.33, 5.28, 37.93], [1.51, 0.26, 37.6], [2.2, 2.1, 37.38], [3.13, 3.83, 37.1], [3.84, 9.06, 36.79], [2.2, 5.92, 36.65], [0.56, 2.77, 36.5], [1.27, 8.01, 36.19], [2.2, 9.73, 35.9], [2.89, 1.34, 35.69], [4.07, 6.56, 35.36], [4.76, 8.4, 35.15], [0.57, 10.13, 34.86], [1.35, 5.05, 34.58], [9.88, 1.93, 34.41], [3.12, 9.06, 34.28], [3.89, 4.04, 33.97], [9.96, 5.77, 33.74], [0.34, 7.63, 33.45], [1.48, 2.54, 33.12], [2.25, 4.37, 32.91], [3.16, 6.11, 32.6], [3.78, 1.05, 32.43], [2.08, 7.99, 31.82], [0.63, 5.14, 32.12], [1.29, 10.18, 31.71], [2.2, 1.76, 31.43], [2.9, 3.59, 31.24], [4.02, 8.82, 30.68], [4.75, 0.38, 30.88], [0.58, 1.95, 30.35], [0.53, 7.26, 30.19], [5.87, 5.16, 29.83], [3.32, 1.27, 29.85], [4.06, 6.38, 29.21], [10.06, 7.96, 28.57], [0.5, 9.8, 28.95], [9.35, 10.05, 48.9], [9.53, 1.61, 48.15], [5.18, 3.16, 48.81], [6.36, 8.2, 48.1], [4.76, 5.07, 47.68], [7.9, 2.1, 47.45], [8.95, 7.22, 47.54], [4.78, 8.99, 47.28], [5.4, 0.62, 46.76], [6.69, 5.71, 46.64], [7.31, 7.62, 46.48], [8.26, 9.33, 46.21], [8.98, 4.34, 45.72], [7.28, 1.12, 45.54], [5.67, 8.29, 45.59], [6.38, 3.3, 45.15], [7.33, 5.02, 44.87], [8.01, 6.87, 44.74], [9.19, 1.84, 44.3], [9.88, 3.68, 44.08], [5.7, 5.42, 43.83], [6.38, 0.36, 43.49], [4.78, 7.53, 43.44], [8.24, 4.34, 43.22], [8.95, 9.57, 42.9], [4.76, 1.06, 42.62], [5.45, 2.91, 42.4], [6.63, 8.13, 42.08], [7.32, 9.97, 41.86], [8.25, 1.46, 41.57], [8.96, 6.69, 41.26], [7.32, 3.55, 41.12], [5.68, 0.41, 40.98], [6.39, 5.64, 40.67], [7.32, 7.37, 40.38], [8.01, 9.21, 40.16], [9.19, 4.19, 39.84], [9.88, 6.04, 39.62], [5.69, 7.76, 39.33], [6.4, 2.76, 39.02], [4.76, 9.85, 38.88], [8.24, 6.71, 38.74], [8.95, 1.7, 38.43], [4.76, 3.43, 38.14], [5.45, 5.28, 37.93], [6.63, 0.26, 37.6], [7.32, 2.1, 37.38], [8.25, 3.83, 37.1], [8.96, 9.06, 36.79], [7.32, 5.92, 36.65], [5.68, 2.77, 36.5], [6.39, 8.01, 36.19], [7.32, 9.73, 35.9], [8.01, 1.34, 35.69], [9.19, 6.56, 35.36], [9.88, 8.4, 35.15], [5.69, 10.13, 34.86], [6.42, 5.13, 34.59], [4.78, 1.96, 34.44], [8.24, 9.06, 34.27], [8.99, 4.06, 34.01], [4.77, 5.79, 33.69], [5.46, 7.63, 33.45], [6.75, 2.58, 33.2], [7.36, 4.45, 33.0], [8.36, 6.12, 32.56], [9.01, 0.98, 32.27], [7.27, 8.18, 32.0], [5.77, 5.15, 32.1], [6.41, 0.13, 31.87], [7.4, 1.83, 31.48], [7.97, 3.75, 31.22], [8.64, 8.97, 30.14], [9.9, 0.2, 30.62], [5.74, 2.26, 30.49], [6.37, 7.35, 30.04], [9.57, 5.33, 30.3], [8.31, 1.31, 29.83], [8.88, 6.5, 27.85], [4.94, 8.12, 28.96], [5.64, 10.18, 29.2]], "largest_force_eV_per_A": 0.027}, "notes_on_the_results": {"known_limit": "Where our DFT code holds a lanthanide's 4f shell in the core, it uses pslibrary's PAW files with an added f projector. That projector was set by agreement with VASP, so a repeat in VASP isn't wholly independent. ", "warnings": ["Alone, the slab of Lu₂O₃ has states deep in its gap, as a face that isn't fully reconstructed does. Its bare levels, the dipole and the work may therefore be far from a real surface's, and so may the line-up where the crystals hardly bond.", "CaSb₂O₆'s bare levels, and so the dipole, are those of its partly filled plane, and may be far from a real surface's. So may the line-up, where the crystals hardly bond.", "The joined cell has rearranged, moving an atom of O in CaSb₂O₆ by 1.6 Å, and another search could end elsewhere."]}, "run_times": ["structure search with the learned potential PET-MAD and D3 (322 atoms): 2,325 s on 16 vCPUs (AMD EPYC).", "r²SCAN+rVV10 potentials and edges of a bulk crystal in our DFT code (40 atoms): 13 s on 16 vCPUs (AMD EPYC).", "HSE06 band edges of a bulk crystal in our DFT code (40 atoms): 102 s on 60 vCPUs (AMD EPYC).", "r²SCAN+rVV10 potentials and edges of a bulk crystal in our DFT code (9 atoms): 4 s on 16 vCPUs (AMD EPYC).", "HSE06 band edges of a bulk crystal in our DFT code (9 atoms): 10 s on 16 vCPUs (AMD EPYC).", "r²SCAN+rVV10 relaxation of a slab in our DFT code, 7 runs (160 to 322 atoms): 622 to 13,239 s each on 16 vCPUs (AMD EPYC).", "r²SCAN+rVV10 single point of a slab in our DFT code, 4 runs (160 to 322 atoms): 217 to 4,231 s each on 16 vCPUs (AMD EPYC, Intel Xeon).", "r²SCAN+rVV10 relaxation of a slab in our DFT code (162 atoms): 313 s on 16 vCPUs (Intel Xeon).", "r²SCAN+rVV10 single point of a slab in our DFT code (162 atoms): 157 s on 16 vCPUs (Intel Xeon)."]}